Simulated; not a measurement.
{"reaction": "IrCp + SiH2Cl2 → Ir(SiH2Cl)CpCl", "what": "Oxidative addition in the gas: the metal inserts into the Si–Cl bond of SiH2Cl2.", "abbreviations": {"Cp": "cyclopentadienyl, C5H5"}, "about": "One reaction of two uncharged molecules in the gas. The first is a precursor for atomic layer or chemical vapour deposition, a fragment of one or the product of its earlier exchanges, and the other a co-reactant, etchant, by-product or radical that it may meet. Such reactions run where doses overlap, and are only analogues of those on a surface. The reaction was listed by rule, so the same pair may react faster in another way, and its molecules may never have been made. Each is taken as a monomer, though some, such as BH3 and many of Al's, dimerise. Formulas show which atoms are joined, and no multiple bonds.", "method": {"program": "PySCF 2.15.1, in Gaussian basis sets with density fitting. Elements beyond Kr have scalar-relativistic core potentials, and lighter ones no relativity.", "search": "The learned potential OrbMol-v2 searched each molecule's shapes, conformers and spins. It sought the path from random guesses with the bonds half made, and by drawing the free molecules together, and followed each saddle down on both sides. Isomers of one complex are taken to interconvert freely.", "structures": "The lowest few forms of each molecule and the lowest path's saddles were relaxed in ωB97X-D3(BJ), in def2-TZVP with def2-SVP on C and H. So were that path's intermediates, and the reactants' complex and the deepest one where the potential binds them by over 34 kJ/mol, in one whole spin. That functional also gave the harmonic vibrations (by finite differences), the dipoles, the Mayer bond orders and the Hirshfeld charges, whose free atoms are spherical, spin-restricted Hartree–Fock ones.", "energies": "Single points on those structures in def2-TZVPD, with no counterpoise correction. ωB97M-V is the main method, and each molecule has the spin that is lowest in it. Open shells are unrestricted, and so is a singlet saddle, pair's complex or molecule with a partly filled d shell, where ωB97X-D3(BJ) finds that lower. Those states were tested for stability only in that functional, from which the others start. The d⁰ molecules of Cr, Ru and Os were tested too, unless a doubt says otherwise, but are taken as open shells only where all four functionals prefer that by 8 kJ/mol or more, since exact exchange favours it. Other singlet molecules are restricted and untested. r²SCAN has no exact exchange, and usually puts barriers too low. Spin–orbit coupling is left out, but for the levels of free O, OH and halogen atoms, which are from separate first-order PBE0 runs in our DFT code.", "CCSD(T)": "On restricted Hartree–Fock orbitals with a frozen core, in def2-TZVPP, plus MP2's change on going to def2-QZVPP. It isn't extrapolated to a complete basis. Transition metals' outer s and p shells, and the d shells of Ga to Br and In to I, are correlated in these valence bases with no counterpoise correction, which overbinds their saddles and complexes (by up to 26 kJ/mol, or 39%, in a few tests in MP2).", "thermal_terms": "Ideal gases at 1 bar, of rigid rotors with unscaled harmonic vibrations, each in one conformer. The entropy of modes under about 100 cm⁻¹ is damped by Grimme's formula. All the methods share these terms.", "rates": "Transition-state theory from the free reactants over each saddle, with Eckart's tunnelling. That is in series with their meeting, as hard spheres 5 Å across, and with the products' parting, by detailed balance with such a meeting (or for a single product, with its falling apart at kT/h). They're forward rates, in the limit of high pressure, with any complex in a steady state. An error of 10 kJ/mol changes one eightfold at 300 °C. The shared entropies' error can be tenfold too, and isn't in the spread."}, "known_errors": ["Against measurements on small molecules, ωB97M-V missed three of our five marks. Its reaction enthalpies are off by 7 kJ/mol on average (8%) in 27 cases with no transition metal, which passed, and by 20 (24%) in 14 with one, which missed. Its 16 rates of abstraction are off threefold on average, which passed. Its 12 other rates are off twentyfold, and their changes between like cases by 106%, which missed. The worst are its only two of transition metals: Ti(NMe2)4 with NH3 is ten million times too slow, for no known reason, and Fe(CO)4 with H2, which changes spin, 20,000 times too fast. Its 20 activation energies are off by 7 kJ/mol (42%), which missed. In that order CCSD(T), which lacks that Ti case, is off by 6%, 16%, elevenfold, eightfold and 21%. Four more cases have no calculated rate. Nearly all the rates are of silanes and germanes, and none is of Mo, W, Ru, Rh or Ir, nor of an exchange between centres, a silylation, an addition to an oxo or a transfer of O.", "In 47 random cases with a rate, most of them small, a separate search from other random starts gave one over ten times higher in 1 (2%), by 300,000 times, and over ten times lower in 2.", "DFT refines only the potential's lowest saddle for a stage, unless that fails. "], "molecules": {"IrCp": {"spin": "triplet", "other_spins_over_it_kJ_mol": {"singlet, as one determinant that mixes spins (⟨S²⟩ is 1.03 in ωB97M-V), so the pure spin's gap can be twice this": {"ωB97M-V": 25.5, "PW6B95-D3(BJ)": 26.3, "PBE0-D3(BJ)": 30.0, "r²SCAN-D4": 35.9}}, "charges_e": ["Ir +0.05"], "dipole_D": 0.71, "symmetry_number": 1}, "SiH2Cl2": {"spin": "singlet", "reacting_bonds": ["Si–Cl 2.04 Å, order 1.18"], "charges_e": ["Si +0.35"], "dipole_D": 1.23, "symmetry_number": 2}, "Ir(SiH2Cl)CpCl": {"spin": "singlet", "reacting_bonds": ["Ir–Si 2.34 Å, order 0.97", "Ir–Cl 2.26 Å, order 0.91"], "charges_e": ["Ir +0.12"], "dipole_D": 5.95, "symmetry_number": 1}}, "the_parted_bond_in_the_product": "Si–Cl 3.12 Å, order 0.06", "reaction_enthalpy_at_298_K_kJ_mol": {"ωB97M-V": -304.6, "PW6B95-D3(BJ)": -313.6, "PBE0-D3(BJ)": -319.0, "r²SCAN-D4": -321.6, "CCSD(T)": -329.8, "range": "25.2 kJ/mol, 8% of their mean size", "signs": "agree"}, "of_which_zero_point_kJ_mol": 7.6, "reaction_entropy_at_298_K_J_mol_K": -188.5, "ωB97M-V_reaction_free_energy_at_1_bar_kJ_mol": {"100 °C": -233.5, "200 °C": -213.6, "300 °C": -193.7, "400 °C": -173.8}, "paths": [{"whole_spin": "singlet", "tries": 72, "path": "The lowest found. A lower one may exist.", "stages": [{"no_barrier": "On the potential the free reactants can fall together into the product with no barrier. ωB97X-D3(BJ) single points at 22 places on that approach, from +44 to -350 kJ/mol over those molecules in their lowest spins, show none over 4 kJ/mol, though one between two of them wouldn't show, and that functional and basis tend to bind more than ωB97M-V does."}]}, {"whole_spin": "triplet", "tries": 80, "path": "The lowest found. A lower one may exist.", "stages": [{"no_barrier": "On the potential the free reactants can fall together into the product with no barrier. ωB97X-D3(BJ) single points at 23 places on that approach, from -4 to -258 kJ/mol over those molecules in their lowest spins, show none over 4 kJ/mol, though one between two of them wouldn't show, and that functional and basis tend to bind more than ωB97M-V does."}]}], "rates": {"whole_spin": "singlet", "no_saddle": "The methods enter only by the reaction's free energy, so their agreement says nothing of the rate's error.", "°C": [100, 200, 300, 400], "log10_rate_constant_cm3_per_molecule_and_s": {"hard spheres": [-9.6, -9.5, -9.5, -9.5]}, "ωB97M-V_log10_chance_per_collision": [0.0, 0.0, 0.0, 0.0], "ωB97M-V_limited_at_300_°C_by": "the reactants' meeting, so this is only a ceiling, and the need to line up can make the real rate far lower"}, "doubts": ["A single product has to lose its energy in collisions, so at a reactor's low pressure the rate can be far lower, or the product may fall apart in another way.", "An open 5d shell has strong spin–orbit coupling, which is left out, and can move these energies by tens of kJ/mol.", "Some of these results are doubtful; see the notes after them."], "notes_on_the_results": {"doubts": ["In ωB97X-D3(BJ) Ir(SiH2Cl)CpCl has a singlet form at least 13 kJ/mol lower, in which one Si–H bond has parted, so it may not last.", "The rate is the singlet path's, which the reactants in their lowest spins can reach only by a change of spin. That crossing wasn't calculated, and can make it far slower."]}, "run_times": ["search over shapes, conformers and spins, with the learned potential OrbMol-v2, 3 runs (5 to 16 atoms): 13 to 122 s each on 4 vCPUs (AMD EPYC, Intel Xeon).", "ωB97X-D3(BJ) relaxations and vibrations, and single points in four functionals, in PySCF, 2 runs (11 to 16 atoms): 1,081 to 1,436 s each on 8 vCPUs (AMD EPYC).", "ωB97X-D3(BJ) relaxations and vibrations, and single points in four functionals, in PySCF (5 atoms): 66 s on 4 vCPUs (AMD EPYC).", "search for a reaction's path, with the learned potential OrbMol-v2, 2 runs (16 atoms): 352 to 425 s each on 16 vCPUs (AMD EPYC).", "ωB97X-D3(BJ) single points along a path, in PySCF, 2 runs (16 atoms): 1,680 to 3,281 s each on 8 vCPUs (AMD EPYC, Intel Xeon).", "ωB97X-D3(BJ) relaxation of a complex, its vibrations, and single points in four functionals, in PySCF (16 atoms): 4,004 s on 8 vCPUs (Intel Xeon).", "CCSD(T) in a triple-zeta basis, and MP2 in that and a quadruple-zeta one, in PySCF (11 atoms): 4,381 s on 16 vCPUs (AMD EPYC).", "CCSD(T) in a triple-zeta basis, and MP2 in that and a quadruple-zeta one, in PySCF (5 atoms): 63 s on 4 vCPUs (AMD EPYC).", "ωB97X-D3(BJ) relaxations and vibrations, and single points in four functionals, in PySCF (16 atoms): 472 s on 16 vCPUs (AMD EPYC).", "CCSD(T) in a triple-zeta basis, and MP2 in that and a quadruple-zeta one, in PySCF (16 atoms): 5,466 s on 32 vCPUs (Intel Xeon)."]}